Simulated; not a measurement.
{"formula": "Sc8Te", "space_group": "P-62m", "property": "phonon spectrum", "method": {"name": "harmonic phonons by finite displacements in r²SCAN", "program": "The DFT code for the forces and phonopy 4.13 for the interpolation, with our own scripts for the force constants and sums", "known_error": "In our tests on crystals that r²SCAN makes metals without moments, the entropy at 298 K was typically 2% from the measured one and at worst 13% too low (13 crystals), the highest optical frequency at Γ, without any longitudinal shift, typically 4% and at worst 14% (14), and the zone's boundary wasn't tested."}, "notes": ["The force constants are from frozen waves at 4 distinct wavevectors, on a superlattice that is at least 7 Å across.", "The electrons are smeared by 0.15 eV, which weakens any anomaly that comes from the Fermi surface.", "On a superlattice under 10 Å across the displacements may be off by 5% or more, since it has few of the long waves on which they rest.", "The sums over the modes are given whether or not the crystal survives to each temperature, and leave out anharmonicity, thermal expansion and the electrons' part.", "The k-points can move a metal's low modes far: in our tests a denser mesh raised one by half in one metal, and made a large imaginary one real in another.", "An instability that the Fermi surface causes between the calculated wavevectors could be missed, as could a weak one to a uniform strain.", "The Debye temperature is that of a Debye spectrum with the same mean frequency, and can lie far from the usual one, which rests on the sound waves.", "The dispersion's lines are in the reciprocal axes of the conventional cell, and run from Γ up to the wave that doubles the primitive cell. A point with * is interpolated, which is least sure for the lowest branches, and can make a real mode imaginary. On a superlattice under 10 Å across, a low mode with * can be off by half or more, as one was in our test of HfVGe.", "The values leave out spin–orbit coupling."], "structure": {"cell": {"a": 8.477, "c": 3.535}, "sites": [["Sc", "2c", "1/3", "2/3", 0], ["Sc", "3f", 0.2801, 0, 0], ["Sc", "3g", 0.6141, 0, 0.5], ["Te", "1b", 0, 0, 0.5]], "relaxed_in": "r²SCAN", "starting_structure": "a guess, made by putting other elements into another crystal's structure, and relaxing or resizing it with learned potentials"}, "values": {"has_imaginary_modes": false, "highest_frequency_cm-1": 256, "optical_frequencies_at_gamma_cm-1": [88, 106, 106, 128, 128, 138, 139, 142, 154, 154, 157, 177, 177, 178, 178, 185, 213, 213, 226, 228, 232, 232, 250, 250], "frequencies_at_zone_boundary_cm-1": {"M": [63, 66, 66, 90, 95, 116, 116, 119, 135, 136, 143, 145, 155, 164, 166, 177, 179, 184, 189, 203, 203, 213, 218, 235, 245, 250, 255], "L": [67, 80, 82, 95, 112, 122, 124, 125, 136, 140, 141, 154, 174, 178, 188, 195, 196, 203, 215, 216, 228, 228, 231, 232, 236, 237, 237], "A": [69, 69, 82, 82, 116, 123, 123, 132, 148, 154, 154, 158, 158, 167, 176, 204, 204, 205, 217, 219, 221, 221, 230, 230, 239, 239, 241]}, "dispersion_cm-1": {"(ζ, 0, 0)": {"ζ = 0": [0, 0, 0, 88, 106, 106, 128, 128, 138, 139, 142, 154, 154, 157, 177, 177, 178, 178, 185, 213, 213, 226, 228, 232, 232, 250, 250], "ζ = 1/4*": [35, 40, 60, 90, 95, 102, 129, 129, 129, 146, 146, 149, 149, 162, 163, 175, 182, 185, 190, 203, 208, 222, 222, 233, 238, 252, 253], "ζ = 1/2": [63, 66, 66, 90, 95, 116, 116, 119, 135, 136, 143, 145, 155, 164, 166, 177, 179, 184, 189, 203, 203, 213, 218, 235, 245, 250, 255]}, "(ζ, ζ, 0)": {"ζ = 0": [0, 0, 0, 88, 106, 106, 128, 128, 138, 139, 142, 154, 154, 157, 177, 177, 178, 178, 185, 213, 213, 226, 228, 232, 232, 250, 250], "ζ = 1/3*": [67, 71, 71, 84, 101, 101, 123, 123, 139, 144, 144, 146, 146, 159, 170, 175, 175, 180, 191, 207, 207, 212, 212, 240, 245, 245, 256], "ζ = 1/2": [63, 66, 66, 90, 95, 116, 116, 119, 135, 136, 143, 145, 155, 164, 166, 177, 179, 184, 189, 203, 203, 213, 218, 235, 245, 250, 255]}, "(0, 0, ζ)": {"ζ = 0": [0, 0, 0, 88, 106, 106, 128, 128, 138, 139, 142, 154, 154, 157, 177, 177, 178, 178, 185, 213, 213, 226, 228, 232, 232, 250, 250], "ζ = 1/4*": [71, 71, 97, 100, 100, 115, 123, 132, 132, 143, 143, 152, 159, 159, 167, 189, 199, 199, 211, 211, 212, 216, 226, 232, 232, 244, 244], "ζ = 1/2": [69, 69, 82, 82, 116, 123, 123, 132, 148, 154, 154, 158, 158, 167, 176, 204, 204, 205, 217, 219, 221, 221, 230, 230, 239, 239, 241]}}, "density_of_states": {"bin_width_cm-1": 20, "percent_of_modes": [0, 0, 1, 7, 7, 7, 11, 13, 11, 11, 13, 12, 7]}, "mean_frequency_cm-1": 165, "mean_frequency_by_element_cm-1": {"Sc": 172, "Te": 111}, "debye_temperature_of_the_mean_frequency_K": 317, "widest_gap_cm-1": 0, "zero_point_energy_meV_per_atom": 30.7, "vibrational_free_energy_meV_per_atom": {"50 K": 30, "100 K": 27, "200 K": 9, "298 K": -20, "600 K": -153, "1000 K": -388}, "vibrational_entropy_J_per_K_mol_atoms": {"50 K": 2.7, "100 K": 10.4, "200 K": 23.8, "298 K": 32.9, "600 K": 49.9, "1000 K": 62.5}, "isochoric_heat_capacity_J_per_K_mol_atoms": {"50 K": 6.5, "100 K": 15.8, "200 K": 22.0, "298 K": 23.5, "600 K": 24.6, "1000 K": 24.8}, "isochoric_specific_heat_at_298_K_J_per_g_K": 0.435, "mean_on_site_force_constant_N_per_m": {"Sc": 85, "Te": 109}, "rms_displacement_along_one_axis_at_298_K_Å": {"Sc": 0.093, "Te": 0.087}, "rms_displacement_along_one_axis_at_0_K_Å": {"Sc": 0.05, "Te": 0.038}, "rms_displacement_by_axis_at_298_K_Å": {"Sc": {"c": 0.101, "perpendicular to c": 0.089}, "Te": {"c": 0.074, "perpendicular to c": 0.093}}}, "ground_state": {"method": "r²SCAN", "program": "dft", "energy_above_hull_meV_per_atom": 12, "magnetic_order": "none"}, "notes_on_the_results": {"notes": ["The zone's boundary is listed only where a wave doubles the cell. The softest mode there has 59% of its kinetic energy on Te and 41% on Sc, and moves the atoms mostly along c. Te moves furthest.", "The spectrum has no gap wider than 6 cm⁻¹."]}, "run_times": {"this_property": ["r²SCAN single point (9 atoms, 432 k-points): 52 s on 4 vCPUs (Intel Xeon).", "r²SCAN single point, 28 runs: from 19 s (9 atoms, 432 k-points) to 2.4 min (18 atoms, 216 k-points) on 16 vCPUs, summing to 34 min.", "phonopy, phonon spectrum and thermal properties from given force constants (9 atoms): 1 s on 4 vCPUs (Intel Xeon).", "phonopy, phonon density of states from given force constants (9 atoms): 1 s on 4 vCPUs (Intel Xeon).", "phonopy, phonon dispersion from given force constants (9 atoms): 1 s on 4 vCPUs (Intel Xeon).", "Together these used 9.1 vCPU-hours."]}}